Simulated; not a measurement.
{"formula": "Ba2VSe3F2", "space_group": "Pnma", "property": "effective masses", "method": {"name": "r²SCAN without spin–orbit coupling or phonons, as the bare bands' conductivity masses, averaged over each edge's carriers at 300 K", "program": "The DFT code and BoltzTraP2 26.3.1"}, "notes": ["A carrier's mass is the harmonic mean over directions.", "The distance to the next band is the least at one k-point, among the states within 0.1 eV of the edge.", "A density-of-states mass is that of one band with both spins which would hold as many carriers.", "The moments are held in their order, which a real crystal may have lost at 300 K. Another order, even of nearly the same energy, can halve or double a heavy mass.", "Values are capped at 50 mₑ. A heavier mass is only rough, and the interpolation's noise can make it far too light.", "Coordinates of k are in the reciprocal axes of the conventional cell.", "The remaining notes are on the crystal's structure and ground state.", "r²SCAN can choose the wrong magnetic order, or give one to a crystal that really has none."], "caution": "Some of these results are doubtful; see the notes after them.", "structure": {"cell": {"a": 6.339, "b": 19.256, "c": 6.505}, "sites": [["Ba", "8d", 0.2485, 0.0739, 0.0051], ["V", "4c", 0.3448, 0.25, 0.4016], ["Se", "4c", 0.2249, 0.25, 0.054], ["Se", "8d", 0.249, 0.1416, 0.5182], ["F", "8d", -0.0001, 0.0005, 0.7486]], "relaxed_in": "r²SCAN", "starting_structure": "a guess, made by putting other elements into another crystal's structure, and relaxing or resizing it with learned potentials"}, "values": {"electron_mass_mₑ": 6.9, "electron_masses_by_direction_mₑ": {"along a": 2.9, "along c": 12, "along b": "over 50"}, "electron_density_of_states_mass_mₑ": 11, "effective_density_of_conduction_states_at_300_K_per_cm3": 9.1e+20, "conduction_bottom_at": "near k = (0.33, 0, 0.33)", "distance_to_the_next_conduction_band_of_its_spin_eV": 0.0, "distance_to_the_conduction_bottom_of_the_other_spin_eV": 0.76, "hole_mass_mₑ": 17, "hole_masses_by_direction_mₑ": {"along a": 11, "along c": 16, "along b": 49}, "hole_density_of_states_mass_mₑ": 8.3, "effective_density_of_valence_states_at_300_K_per_cm3": 6e+20, "valence_top_at": "Γ", "distance_to_the_next_valence_band_of_its_spin_eV": 0.0, "distance_to_the_valence_top_of_the_other_spin_eV": 0.84}, "ground_state": {"method": "r²SCAN", "program": "dft", "energy_above_hull_meV_per_atom": 0, "magnetic_order": "ferromagnetic", "kind_of_order_is_decided_in_this_method": false}, "notes_on_the_results": {"notes": ["Electrons, whose edge lies at a point near k = (0.33, 0, 0.33): 2.86 mₑ along a, 12.5 along c and 180 along b, with a harmonic mean of 6.90. Their density-of-states mass, that of one band with both spins which would hold as many carriers as all their valleys do, is 11.0 mₑ. At the edge's own wavevector, the next band of its spin lies 0.01 eV higher. Among the states within 0.1 eV of the edge, that vertical distance falls to zero. The other spin's edge lies about 0.76 eV higher.", "HSE06 puts the conduction bottom near k = (0.44, 0.13, 0.06), so the electrons' masses may differ from these.", "HSE06 puts the valence top near k = (0.25, 0.5, 0.5), so the holes' masses may differ from these.", "The gap of these bands, 0.67 eV, is well under HSE06's, 2.00, but HSE06 can overstate the gaps of such compounds, so either may be the nearer.", "The remaining notes are on the crystal's structure and ground state.", "The magnetic order is undecided, since the lowest states are too close to rank with confidence.", "Without a U, the gap in r²SCAN of a compound with moments on an open d shell can be several times too narrow."], "on_the_method": {"known_error": "We have no test on magnets or on bands as narrow as its electrons' and holes', whose masses depend strongly on the functional, and whose real carriers often hop as small polarons."}}, "run_times": {"this_property": ["r²SCAN single point with band energies, 7 runs (32 atoms, 50 k-points, spin-polarised): from 31 s (bands at 1 k-point) to 4.9 min (bands at 320 k-points) on 16 vCPUs (AMD EPYC), summing to 20 min.", "BoltzTraP2, band interpolation and Boltzmann transport (32 atoms, 8 bands, 513 irreducible k-points): 8 s on 4 vCPUs (Intel Xeon).", "Together these used 5.2 vCPU-hours."]}}